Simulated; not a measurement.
{"property": "structure and energy of a dislocation's core", "host": "InN", "host_structure": "wurtzite", "dislocation": "Frank–Shockley partial", "burgers_vector": "1/6⟨2-203⟩, 3.52 Å long", "line": "⟨11-20⟩", "fault_plane": "(0001)", "form": "a bonding that a classical potential proposed", "series": "The Frank–Shockley partial by host and by form, and the dislocations of InN.", "cell": "A periodic cell of 356 atoms, 7.1 Å long along the line, has two straight dislocations of opposite sign, joined by a ribbon of I1 stacking fault. Each lies 15 Å from the nearest other, and the cell was strained to cancel its mean stress, except along the line. The two cores are chemically unlike, and can carry opposite charges, which shifts each one's electrostatic potential.", "method": "Plane-wave PAW DFT, at 0 K, with no vibrations or spin–orbit coupling. Every run has a cutoff of 330 eV (the middle of its fade, and below the program's default for many elements) and Gaussian smearing of 0.01 eV. r²SCAN relaxed the structures, at its own lattice. The values in HSE06 and LAK are single points on those, scaled for LAK to its own volume. Each supercell's energy follows the DFT code's search for lower electronic states, magnetic ones included. Forces are under 0.005 eV/Å on a 1×1×2 k-mesh that is shifted by a quarter step. The final energies and bands are on Γ-centred meshes, of 1×1×6 in r²SCAN and LAK, and 1×1×4 in HSE06.", "search": "Classical potentials, fitted to other crystals of this sort or to this one, relaxed 4064 starts from elasticity, some after heating. DFT relaxed 4 of their low or well-known forms. The learned potential PET-MAD then relaxed 320 random leaps from the lowest, and DFT relaxed 2 of its other forms. Only neutral, stoichiometric cells of this period were tried.", "definition": "Energies are for each Å of one dislocation, as the mean of the two. The excess is over the same atoms in the perfect crystal, and depends on this cell. The core's energy is that less the array's anisotropic elastic energy and the fault's, such that a lone dipole of width d along x has 2 E_core + 2 K ln(d/b) + γd. So it depends on the choice of b as the core's radius. The excess volume is the cell's over the crystal's for the same atoms, at the crystal's length along the line.", "known_errors": "This kind of calculation missed its check against measurements. Only 4 of 11 HSE06 level depths were within a factor of 1.5 (median error 61%), and those of partials in CdTe, ZnSe and GaN, which charge each other in these cells, were 680–850% too deep. r²SCAN matched 9 of 11 imaged forms, no better than guessing, missing AlN's edge and GaN's mixed core. Two spacings in CdTe were 1% and 11% too wide. Energies and bond lengths are unchecked. For the lowest forms of 12 partials and Lomer dislocations, a cell with 1.8 times the atoms changed the core's energy by 0.005 eV/Å (2%) on average, and the array's HSE06 gap by 0.05 eV (5%). Split and metallic cores can change several times as much. In 19 random cases, twice as many leaps from another seed found a lower form twice, by up to 0.015 eV/Å (4%), and once missed the first search's, by 0.07 eV/Å (12%). In 58 tests of r²SCAN, PBEsol and RPBE on small cells, these settings gave forces within 0.5% of those at 600 eV with the default cores.", "doubts": ["Some of these results are doubtful; see the notes after them."], "excess_energy_eV_per_ang": {"r²SCAN": 1.349, "HSE06": 1.403, "LAK": 1.395}, "agreement": "They span 0.054 eV/Å, or 4% of their mean size.", "in_r²SCAN": {"core_energy_eV_per_ang": 0.866, "elastic_energy_eV_per_ang": 0.455, "prefactor_K_eV_per_ang": 0.524, "fault_energy_mJ_per_m2": 42, "excess_volume_ang3_per_ang": 0.6, "crystal": {"lattice_ang": {"a": 3.548, "c": 5.722}, "stiffness_GPa": {"C11": 223, "C12": 110, "C13": 91, "C33": 228, "C44": 51}}}, "forms": {"starts_that_gave_no_form_of_their_own": {"5/7 ring, with every atom fourfold": "It became like the form: a bonding that a classical potential proposed."}}, "Kohn_Sham_levels": {"about": "In eV above the perfect crystal's valence edge, as the potential at the atoms farthest from the cores places it, and at the mesh's k-points. They include the shifts from the array's strain and its fault. Where has_gap is false, bands overlap or are partly filled. bands has up to four filled and four empty ones that reach into the gap (in a magnetic cell each is one spin's), each as its lowest and highest level, its filling, and at its end nearest mid-gap its shares within 2.3 bonds of the N core and the In core (where an even spread gives 0.10).", "r²SCAN": {"crystal's_gap": 0.08, "highest_filled_level": 0.95, "lowest_empty_level": 1.0, "has_gap": false, "sum_of_the_moments'_sizes_muB": 0.88}, "HSE06": {"crystal's_gap": 0.68, "highest_filled_level": 1.5, "lowest_empty_level": 1.58, "has_gap": false, "sum_of_the_moments'_sizes_muB": 0.89, "bands": [[-0.08, 0.23, 1.0, 0.06, 0.19], [0.44, 0.93, 1.0, 0.0, 0.87], [0.48, 1.16, 1.0, 0.0, 0.87], [0.69, 1.12, 1.0, 0.0, 0.88], [1.03, 2.13, 0.25, 0.03, 0.7], [1.1, 2.68, 0.25, 0.06, 0.51], [1.49, 2.69, 0.25, 0.25, 0.07], [1.5, 2.68, 0.25, 0.26, 0.02]]}, "LAK": {"crystal's_gap": 0.23, "highest_filled_level": 1.0, "lowest_empty_level": 1.1, "has_gap": false, "sum_of_the_moments'_sizes_muB": 0.89}}, "structure_in_r²SCAN": {"about": "z is along the line, and y normal to (0001). The atoms nearest to a core are given as element, x, y and z in Å from its middle, and Löwdin charge in e (less the cell's mean). Atoms count as bonded within 1.2 times the crystal's bond, and like ones that share no unlike neighbour within 1.22 times their covalent radii's sum and 1.4 bonds (1.5 if both lack a neighbour). A core is named after the element of most of its oddly bonded atoms.", "cell_ang": [[19.8, -21.33, 0.0], [16.93, 21.33, 0.0], [0.0, 0.0, 7.1]], "N core": {"period_ang": 3.55, "in_7.10_ang_of_line": {"rings_of_3_4_5_or_7_atoms": {"5": 4, "7": 4}, "atoms_without_their_four_usual_neighbours": {"N bonded to 3 In and 1 N": 4}}, "shortest_and_longest_bonds_ang": {"In–N": [2.09, 2.26], "N–N": [1.52, 1.52]}, "least_and_greatest_bond_angle_deg": [93, 133], "least_and_greatest_Voronoi_volume_percent_over_the_crystal's": [-16.2, 9.5], "electron's_potential_energy_around_it_over_the_far_atoms'_eV": -0.29, "atoms": ["N 1.02 0.15 0.01 -0.58", "N 1.02 0.15 3.56 -0.58", "N 0.19 -1.12 0.01 -0.59", "N 0.19 -1.12 3.56 -0.59", "In -1.08 -1.00 1.78 0.89", "In -1.08 -1.00 5.33 0.89", "In -0.61 1.65 3.56 0.89", "In -0.61 1.65 0.01 0.89", "N -1.57 1.07 1.78 -0.93", "N -1.57 1.07 5.33 -0.93", "In 2.21 0.62 1.78 0.88", "In 2.21 0.62 5.33 0.88", "In 0.74 -3.26 3.56 0.87", "In 0.74 -3.26 0.01 0.87", "N -3.05 -1.75 1.78 -0.90", "N -3.05 -1.75 5.33 -0.90", "N 2.26 2.84 1.78 -0.87", "N 2.26 2.84 5.33 -0.87", "N -0.64 3.75 0.01 -0.91", "N -0.64 3.75 3.56 -0.91", "In -3.58 1.77 1.78 0.90", "In -3.58 1.77 5.33 0.90", "N -0.34 -3.98 1.78 -0.88", "N -0.34 -3.98 5.33 -0.88"]}, "In core": {"period_ang": 7.1, "in_7.10_ang_of_line": {"rings_of_3_4_5_or_7_atoms": {"5": 4, "7": 4}, "atoms_without_their_four_usual_neighbours": {"In bonded to 1 In and 3 N": 4}}, "shortest_and_longest_bonds_ang": {"In–N": [2.1, 2.32], "In–In": [2.62, 2.78]}, "least_and_greatest_bond_angle_deg": [81, 133], "least_and_greatest_Voronoi_volume_percent_over_the_crystal's": [-7.3, 17.3], "electron's_potential_energy_around_it_over_the_far_atoms'_eV": 0.13, "atoms": ["In 0.42 -1.73 1.78 0.60", "In 1.82 0.49 1.79 0.61", "In 0.46 -1.84 5.33 0.70", "In 1.98 0.48 5.33 0.72", "N -0.63 -2.20 3.57 -0.88", "N -0.63 -2.20 7.09 -0.88", "In -2.27 -0.75 0.01 0.88", "In -2.27 -0.75 3.56 0.88", "N -1.92 1.54 3.56 -0.84", "N -1.92 1.54 0.01 -0.84", "In -0.91 2.48 1.78 0.88", "In -0.92 2.49 5.33 0.88", "N 1.28 2.47 5.33 -0.88", "N 1.29 2.54 1.79 -0.89", "N 2.98 -0.03 0.03 -0.89", "N 2.98 -0.03 3.54 -0.89", "N 2.36 -2.77 1.79 -0.91", "N -3.34 -1.47 1.78 -0.87", "N -3.34 -1.46 5.33 -0.87", "N 2.41 -2.74 5.33 -0.91", "In 2.29 3.23 3.56 0.90", "In 2.29 3.23 0.01 0.90", "In 3.36 -2.13 3.54 0.92", "In 3.36 -2.13 0.04 0.92"]}}, "notes_on_the_results": {"doubts": ["In r²SCAN this cell has little or no gap, so its energy and structure may depend on the few k-points along the line, and a hybrid's gap or moments there can be false."]}, "run_times": ["r²SCAN relaxations of a clean dipole's atoms and cell, in the DFT code, 4 runs (356 atoms): 1,617 to 9,481 s each on 16 vCPUs (AMD EPYC).", "r²SCAN single point of a clean dipole, with a search for lower electronic states, in the DFT code (356 atoms): 75 s on one H200.", "HSE06 single point of a clean dipole, with a search for lower electronic states, in the DFT code (356 atoms): 102 s on one H100.", "LAK single point of a clean dipole, with a search for lower electronic states, in the DFT code (356 atoms): 85 s on one H200.", "r²SCAN relaxations of the stacking fault alone, in the DFT code (14 atoms): 82 s on 8 vCPUs (AMD EPYC).", "a search for other forms of the cores, with the learned potential PET-MAD, 2 runs (356 atoms): 481 to 571 s each on 16 vCPUs (AMD EPYC).", "r²SCAN single point of the perfect supercell, with a search for lower electronic states, in the DFT code (384 atoms): 27 s on one H200.", "HSE06 single point of the perfect supercell, with a search for lower electronic states, in the DFT code (384 atoms): 56 s on one H100.", "LAK single point of the perfect supercell, with a search for lower electronic states, in the DFT code (384 atoms): 33 s on one H100.", "r²SCAN relaxations of a clean dipole's atoms and cell, in the DFT code, which lacked memory, which ended unfinished, 2 runs: 1,497 to 3,742 s each on 16 vCPUs (AMD EPYC).", "r²SCAN relaxations of a clean dipole's atoms and cell, in the DFT code, 2 runs (356 to 360 atoms): 3,793 to 6,903 s each on 32 vCPUs (AMD EPYC)."]}